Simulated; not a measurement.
{"reaction": "Hf(CH3O)(MeCp)2(CH3) + cyclo[OSiH2OSiH2] → Hf(OSiH2OSiH2CH3)(CH3O)(MeCp)2", "site": "cyclo[OSiH2OSiH2] stands for a siloxane ring of two Si. The surface is silica.", "what": "Exchange, which opens the ring. It breaks Hf–C and Si–O, and makes Hf–O and Si–C.", "abbreviations": {"MeCp": "methylcyclopentadienyl, C6H7"}, "about": "In area-selective deposition, unwanted growth often starts at a few sites or flaws of the surface that should stay bare. This is one first reaction at such a site, of a precursor, a fragment of one, an inhibitor, a co-reactant or a by-product. The second reactant is a small molecule that stands for one site of a surface, and its other groups only cap the bonds that would go on into the solid. It's free in the gas, so it lacks the solid's stiffness, crowding and neighbouring sites, and a cap that bends round and binds can set a value or a trend. Each molecule is taken as a monomer, though some dimerise, as many of Al's do. The entropies and rates are those of two free molecules, so they don't give a chance of sticking to a surface. The reaction was listed by rule, so the same pair may react faster in another way, and its molecules may never have been made. A complex may be held by a cap, and needn't be the lowest. Formulas show which atoms were joined at the start, and no multiple bonds.", "method": {"program": "PySCF 2.15.1, in Gaussian basis sets with density fitting. Elements beyond Kr have scalar-relativistic core potentials, and lighter ones no relativity.", "search": "The learned potential OrbMol-v2 searched each molecule's shapes, conformers and spins. It sought the path from random guesses with the bonds half made, and by drawing the free molecules together, and followed each saddle down on both sides. Isomers of one complex are taken to interconvert freely.", "structures": "The lowest few forms of each molecule and the lowest path's saddles were relaxed in ωB97X-D3(BJ), in def2-TZVP with def2-SVP on C and H. So were that path's intermediates, and the reactants' complex and the deepest one where the potential binds them by over 34 kJ/mol, in one whole spin. That functional also gave the harmonic vibrations (by finite differences), the dipoles, the Mayer bond orders and the Hirshfeld charges, whose free atoms are spherical, spin-restricted Hartree–Fock ones.", "energies": "Single points on those structures in def2-TZVPD, with no counterpoise correction. ωB97M-V is the main method, and each molecule has the spin that is lowest in it. Open shells are unrestricted, and so is a singlet saddle, pair's complex or molecule with a partly filled d shell, where ωB97X-D3(BJ) finds that lower. Those states were tested for stability only in that functional, from which the others start. The d⁰ molecules of Cr, Ru and Os were tested too, unless a doubt says otherwise, but are taken as open shells only where all four functionals prefer that by 8 kJ/mol or more, since exact exchange favours it. Other singlet molecules are restricted and untested. r²SCAN has no exact exchange, and usually puts barriers too low. Spin–orbit coupling is left out, but for the levels of free O, OH and halogen atoms, which are from separate first-order PBE0 runs in our DFT code.", "thermal_terms": "Ideal gases at 1 bar, of rigid rotors with unscaled harmonic vibrations, each in one conformer. The entropy of modes under about 100 cm⁻¹ is damped by Grimme's formula. All the methods share these terms.", "rates": "Transition-state theory from the free reactants over each saddle, with Eckart's tunnelling. That is in series with their meeting, as hard spheres 5 Å across, and with the products' parting, by detailed balance with such a meeting (or for a single product, with its falling apart at kT/h). They're forward rates, in the limit of high pressure, with any complex in a steady state. An error of 10 kJ/mol changes one eightfold at 300 °C. The shared entropies' error can be tenfold too, and isn't in the spread."}, "known_errors": ["Against measurements on small molecules, ωB97M-V missed three of our five marks. Its reaction enthalpies are off by 7 kJ/mol on average (8%) in 27 cases with no transition metal, which passed, and by 20 (24%) in 14 with one, which missed. Its 16 rates of abstraction are off threefold on average, which passed. Its 12 other rates are off twentyfold, and their changes between like cases by 106%, which missed. The worst are its only two of transition metals: Ti(NMe2)4 with NH3 is ten million times too slow, for no known reason, and Fe(CO)4 with H2, which changes spin, 20,000 times too fast. Its 20 activation energies are off by 7 kJ/mol (42%), which missed. In that order CCSD(T), which lacks that Ti case, is off by 6%, 16%, elevenfold, eightfold and 21%. Four more cases have no calculated rate. Nearly all the rates are of silanes and germanes, and none is of Mo, W, Ru, Rh or Ir, nor of an exchange between centres, a silylation, an addition to an oxo or a transfer of O.", "In 47 random cases with a rate, most of them small, a separate search from other random starts gave one over ten times higher in 1 (2%), by 300,000 times, and over ten times lower in 2.", "DFT refines only the potential's lowest saddle for a stage, unless that fails. ", "No site's model was checked against a measurement on a surface. So a small difference between two sites may be chance."], "molecules": {"Hf(CH3O)(MeCp)2(CH3)": {"spin": "singlet", "reacting_bonds": ["Hf–C 2.27 Å, order 1.07"], "charges_e": ["Hf +0.56"], "dipole_D": 1.67, "symmetry_number": 1}, "cyclo[OSiH2OSiH2]": {"spin": "singlet", "reacting_bonds": ["Si–O 1.68 Å, order 1.06"], "charges_e": ["Si +0.50"], "dipole_D": 0.0, "symmetry_number": 4}, "Hf(OSiH2OSiH2CH3)(CH3O)(MeCp)2": {"spin": "singlet", "reacting_bonds": ["Hf–O 2.00 Å, order 0.87", "Si–C 1.86 Å, order 1.11"], "charges_e": ["Hf +0.63", "Si +0.40"], "dipole_D": 3.36, "symmetry_number": 1}}, "the_parted_bond_in_the_product": "Hf–C 4.39 Å, order 0.00", "reaction_enthalpy_at_298_K_kJ_mol": {"ωB97M-V": -215.5, "PW6B95-D3(BJ)": -213.1, "PBE0-D3(BJ)": -215.1, "r²SCAN-D4": -217.6, "range": "4.5 kJ/mol, 2% of their mean size", "signs": "agree"}, "of_which_zero_point_kJ_mol": 6.1, "reaction_entropy_at_298_K_J_mol_K": -166.1, "ωB97M-V_reaction_free_energy_at_1_bar_kJ_mol": {"100 °C": -152.5, "200 °C": -134.5, "300 °C": -116.4, "400 °C": -98.4}, "paths": [{"whole_spin": "singlet", "tries": 260, "path": "The lowest found. A lower one may exist.", "stages": [{"imaginary_mode_cm-1": "67i", "enthalpy_over_the_free_reactants_at_298_K_kJ_mol": {"ωB97M-V": 19.2, "PW6B95-D3(BJ)": 12.7, "PBE0-D3(BJ)": 26.1, "r²SCAN-D4": 26.1, "range": "13.4 kJ/mol, 64% of their mean size", "signs": "agree"}, "of_which_zero_point_kJ_mol": 6.4, "entropy_at_298_K_J_mol_K": -198.2, "parting": ["Hf–C 2.34 Å, order 0.88", "Si–O 1.70 Å, order 0.88"], "forming": ["Hf–O 2.46 Å, order 0.17", "Si–C 2.68 Å, order 0.23"], "charge_on_the_first_reactants_atoms_e": 0.01, "structure_Å": "Hf 0.00 0.00 0.00; C -0.05 -2.34 0.11; H 0.51 -3.15 0.61; H 0.23 -2.49 -0.95; H -1.11 -2.61 0.19; C 3.33 -1.32 -0.43; H 2.80 -2.28 -0.48; H 3.73 -1.21 0.59; H 4.19 -1.39 -1.12; C 2.45 -0.17 -0.81; C 1.62 -0.10 -1.96; H 1.47 -0.91 -2.68; C 1.01 1.18 -2.00; H 0.29 1.52 -2.74; C 1.45 1.90 -0.87; H 1.17 2.92 -0.61; C 2.33 1.07 -0.14; H 2.86 1.35 0.77; C -3.45 1.05 -0.49; H -3.15 1.54 -1.43; H -4.34 1.58 -0.09; H -3.74 0.02 -0.74; C -2.34 1.07 0.51; C -2.11 0.10 1.52; H -2.69 -0.81 1.67; C -1.02 0.54 2.32; H -0.65 0.03 3.21; C -0.52 1.73 1.76; H 0.31 2.33 2.14; C -1.34 2.06 0.64; H -1.25 2.94 0.00; C -1.38 -1.00 -2.70; H -1.04 -2.06 -2.69; H -0.78 -0.48 -3.47; H -2.43 -1.00 -3.05; O -1.27 -0.41 -1.46; O 1.78 -1.60 3.98; Si 2.20 -0.17 3.29; H 3.65 0.05 3.10; H 1.58 1.03 3.89; O 1.46 -0.67 1.86; Si 1.08 -2.18 2.54; H 1.92 -3.30 2.09; H -0.33 -2.50 2.83"}]}], "rates": {"°C": [100, 200, 300, 400], "log10_rate_constant_cm3_per_molecule_and_s": {"ωB97M-V": [-19.5, -18.7, -18.2, -17.8], "PW6B95-D3(BJ)": [-18.6, -18.0, -17.6, -17.3], "PBE0-D3(BJ)": [-20.4, -19.5, -18.8, -18.3], "r²SCAN-D4": [-20.4, -19.5, -18.8, -18.3], "range": [1.8, 1.5, 1.2, 1.0]}, "ωB97M-V_log10_chance_per_collision": [-9.9, -9.2, -8.7, -8.3], "ωB97M-V_limited_at_300_°C_by": "a saddle", "ωB97M-V_tunnelling_factor_at_the_highest_saddle": [1.0, 1.0, 1.0, 1.0]}, "run_times": ["search over shapes, conformers and spins, with the learned potential OrbMol-v2, 2 runs (36 to 44 atoms): 297 to 600 s each on 16 vCPUs (AMD EPYC).", "ωB97X-D3(BJ) relaxations and vibrations, and single points in four functionals, in PySCF (36 atoms): 8,254 s on 16 vCPUs (AMD EPYC).", "search over shapes, conformers and spins, with the learned potential OrbMol-v2 (8 atoms): 16 s on 4 vCPUs (AMD EPYC).", "ωB97X-D3(BJ) relaxations and vibrations, and single points in four functionals, in PySCF (8 atoms): 87 s on 8 vCPUs (AMD EPYC).", "ωB97X-D3(BJ) relaxations and vibrations, and single points in four functionals, in PySCF (44 atoms): 13,010 s on 32 vCPUs (AMD EPYC).", "search for a reaction's path, with the learned potential OrbMol-v2 (44 atoms): 4,081 s on 16 vCPUs (AMD EPYC).", "ωB97X-D3(BJ) saddle search and vibrations, and single points in four functionals, in PySCF (44 atoms): 12,314 s on 32 vCPUs (Intel Xeon).", "ωB97X-D3(BJ) relaxation of a complex, in PySCF (44 atoms): 11,886 s on 32 vCPUs (AMD EPYC).", "search for a reaction's path, with the learned potential OrbMol-v2 (44 atoms): 3,820 s on 32 vCPUs (AMD EPYC)."]}